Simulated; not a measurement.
{"title": "Diffusion of P through TiSi, as an interstitial", "series": ["Light impurities in TiSi, between the sites", "P in silicides, between the sites"], "method": "Plane-wave PAW DFT in VASP 6.6.1, in a neutral periodic cell of the ideal crystal, of fixed size, with no spin–orbit coupling. The supercells have no spin, though PBEsol tested the guest's main structures for a moment. The learned potentials PET-MAD-S 1.6 and PET-OMat-S 1.0 proposed structures and shaped the optimiser's steps, and give none of the values. r²SCAN relaxed them with quicker settings: a coarse 2×2×2 k-mesh, a smearing of 0.2 eV, a cutoff of 400 eV, and softer PAW datasets, some with fewer semicore shells. Those also gave the guest's force constants, by central differences with the host held still. Its final energies are single points at 500 eV, with the recommended or harder datasets, on a 5×5×5 mesh in the coarse mesh's density (Harris's energy), extrapolated from a smearing of 0.1 eV to none. For those each structure was given any symmetry that it had within 0.1 Å, and stretched to those datasets' lattice, which was relaxed at 800 eV. r²SCAN+rVV10, PBEsol and RPBE gave single points at those structures on the coarse mesh, stretched to each one's own lattice (for r²SCAN+rVV10 only to first order, by the pressure), and take r²SCAN's correction for the mesh and its force constants. Each relaxed its own gases and elements.", "search": "Between them the potentials found 24 forms and tried 128 paths. r²SCAN's runs on those that could matter numbered 48 for single points, 2 for relaxations and 2 for searches for saddles. Each new saddle that converged was followed down to its ends. Twenty random cases were searched again, harder and from another seed but with the same potentials. They gave no path that was over 0.02 eV (1%) lower. The guest may push out a host atom that stays near, but the crystal has no other defect. In a real film, grain boundaries are often much faster than the lattice.", "definitions": "A migration barrier is the highest saddle of the lowest path found on which the guest can travel without end in those directions, over its lowest form. Directions are on the conventional cell's three axes. The diffusivity is a lone interstitial's, from harmonic transition-state theory for each hop found, summed over the crystal's network of them. It counts only the guest's own vibrations, and leaves out the host's, tunnelling, recrossing, expansion, melting and changes of phase. The theory fails where a barrier is under a few kT, and an error of 0.1 eV is 0.75 decades at 400 °C. The activation energy and D₀ are those of the tangent to ln D against 1/kT. The permeability is the interstitials' steady flux times a film's thickness, with 1 bar of each named gas on one side and no guest on the other. It assumes a dilute solution, surfaces in equilibrium with the gases, and that no compound of the guest forms, so under a reactive gas it's only a coefficient, to be scaled down to the guest's real activity. A relaxation volume is the defect's swelling of the crystal at a fixed shape: the rise in the cell's pressure times its volume, over the bulk modulus for an even scaling of the perfect crystal. A free crystal's can differ much where the crystal is anisotropic or its atoms shift under pressure, and a small one even in sign. The strain energy is roughly what the even swelling would release, and hasn't been taken off.", "known_errors": "We found no sound measurement for this sort of guest and host, so these values are unchecked. In tests, a still finer mesh moved barriers by up to 0.04 eV (3%) in eight cases, harder datasets at 600 eV by up to 0.01 eV (1%) in six, and a self-consistent density by as much in five. The fine mesh's own correction can be 0.2 eV (about 10%), so the path that the coarse one chose may not be quite the lowest. The cell's size wasn't tested. Relaxation volumes come from the coarse mesh, and were up to 12% off for five interstitials, and probably about 20% for copper's vacancy, though one doubtful test gave 50%. A hop that seemed to lie well under the highest had only one single point, which can miss its top.", "host": {"name": "TiSi", "structure": "FeB type", "space_group": "Pnma (62)", "r²SCAN lattice constants, Å": [6.513, 3.634, 4.994], "r²SCAN bulk modulus, under a uniform stretch with no relaxation, GPa": 155, "supercell": "96 sites, about 12 Å or more from their images", "formation energy, eV per atom": {"r²SCAN": -0.8, "r²SCAN+rVV10": -0.82, "PBEsol": -0.85, "RPBE": -0.74}, "r²SCAN mean Bader charges, e": {"Ti": 1.23, "Si": -1.23}}, "traps": "In r²SCAN, the Si vacancy binds this guest by 6.38 eV. In r²SCAN, the Ti vacancy binds this guest by 2.80 eV. That vacancy isn't a plain one: with the guest a host atom takes another element's site. With vacancies in equilibrium, r²SCAN has at most about 10^-27 of the guests as interstitials at 400 °C. So a measured diffusivity would be that much lower, unless the guest moves faster with vacancies, which wasn't calculated. Such traps lower the effective diffusivity, but not the steady permeation by interstitials.", "values": {"migration barrier along [0 1 0], eV": {"static": {"r²SCAN": 1.44, "r²SCAN+rVV10": 1.47, "PBEsol": 1.54, "RPBE": 1.4}, "with zero-point energies": {"r²SCAN": 1.43, "r²SCAN+rVV10": 1.46, "PBEsol": 1.54, "RPBE": 1.39}}, "migration barrier in all three dimensions, eV": {"static": {"r²SCAN": 2.21, "r²SCAN+rVV10": 2.25, "PBEsol": 2.25, "RPBE": 2.07}, "with zero-point energies": {"r²SCAN": 2.2, "r²SCAN+rVV10": 2.24, "PBEsol": 2.24, "RPBE": 2.06}}, "agreement": "r²SCAN, r²SCAN+rVV10, PBEsol and RPBE put the lowest static barrier from 1.40 to 1.54 eV, a spread of 10% of r²SCAN's value.", "diffusivity in the fastest direction": {"direction, in r²SCAN at 400 °C": "along [0 1 0]", "log₁₀ D, with D in m²/s": {"100 °C": {"r²SCAN": -26.2, "r²SCAN+rVV10": -26.6, "PBEsol": -27.5, "RPBE": -25.6}, "400 °C": {"r²SCAN": -17.5, "r²SCAN+rVV10": -17.7, "PBEsol": -18.3, "RPBE": -17.2}, "800 °C": {"r²SCAN": -13.5, "r²SCAN+rVV10": -13.6, "PBEsol": -14.0, "RPBE": -13.3}}, "activation energy at 400 °C, eV": {"r²SCAN": 1.43, "r²SCAN+rVV10": 1.47, "PBEsol": 1.54, "RPBE": 1.4}, "log₁₀ D₀ at 400 °C, with D₀ in m²/s": {"r²SCAN": -6.8, "r²SCAN+rVV10": -6.7, "PBEsol": -6.7, "RPBE": -6.7}}, "diffusivity in the slowest direction": {"direction, in r²SCAN at 400 °C": "along [0 0 1]", "log₁₀ D, with D in m²/s": {"100 °C": {"r²SCAN": -36.0, "r²SCAN+rVV10": -36.5, "PBEsol": -36.5, "RPBE": -34.1}, "400 °C": {"r²SCAN": -22.7, "r²SCAN+rVV10": -23.0, "PBEsol": -23.0, "RPBE": -21.6}, "800 °C": {"r²SCAN": -16.6, "r²SCAN+rVV10": -16.7, "PBEsol": -16.7, "RPBE": -15.9}}, "activation energy at 400 °C, eV": {"r²SCAN": 2.2, "r²SCAN+rVV10": 2.24, "PBEsol": 2.24, "RPBE": 2.07}, "log₁₀ D₀ at 400 °C, with D₀ in m²/s": {"r²SCAN": -6.2, "r²SCAN+rVV10": -6.2, "PBEsol": -6.2, "RPBE": -6.2}}, "log₁₀ of the permeability in the fastest direction, in atoms m⁻¹ s⁻¹": {"under P₂": {"100 °C": {"r²SCAN": -31.1, "r²SCAN+rVV10": -29.1, "PBEsol": -24.9, "RPBE": -31.1}, "400 °C": {"r²SCAN": -9.6, "r²SCAN+rVV10": -8.5, "PBEsol": -6.2, "RPBE": -9.7}, "800 °C": {"r²SCAN": 0.4, "r²SCAN+rVV10": 1.1, "PBEsol": 2.5, "RPBE": 0.4}}, "under PH₃ and H₂": {"100 °C": {"r²SCAN": -37.4, "r²SCAN+rVV10": -35.5, "PBEsol": -32.6, "RPBE": -35.3}, "400 °C": {"r²SCAN": -10.7, "r²SCAN+rVV10": -9.6, "PBEsol": -8.1, "RPBE": -9.5}, "800 °C": {"r²SCAN": 1.8, "r²SCAN+rVV10": 2.5, "PBEsol": 3.5, "RPBE": 2.5}}}}, "the lowest form, in r²SCAN": {"form": "The guest lies 1.97 Å from the nearest site, which is one of Ti.", "guest's nearest atoms' distances, Å": {"Ti": [2.27, 2.27, 2.31, 2.31], "Si": [2.41, 2.41, 2.43, 2.43]}, "guest's Bader charge, e": -1.6, "guest's Bader volume, Å³": 16.0, "quanta of the guest's vibrations, meV": [34, 47, 51], "relaxation volume, Å³": 16.7, "strain energy of the fixed cell, eV": 0.1, "atoms around the guest (x y z from it, Å)": "Ti -1.54 0.00 1.67; Ti 2.25 0.00 0.29; Ti -0.37 2.04 -1.03; Ti -0.37 -2.04 -1.03; Si 0.56 1.82 1.47; Si 0.56 -1.82 1.47; Si 1.12 0.00 -2.15; Si -2.18 0.00 -1.08; Si 1.14 0.00 2.92; Si -2.78 1.86 0.37; Si -2.78 -1.86 0.37"}, "the highest saddle for travel along [0 1 0], in r²SCAN": {"on a hop in which": "the guest moves 2.57 Å", "form": "The guest lies 1.59 Å from the nearest site, which is one of Ti.", "guest's nearest atoms' distances, Å": {"Ti": [2.15, 2.15], "Si": [2.24, 2.24]}, "guest's Bader charge, e": -1.54, "guest's Bader volume, Å³": 18.0, "quanta of the guest's vibrations across the path, meV": [41, 75], "relaxation volume, Å³": 21.2, "strain energy of the fixed cell, eV": 0.15, "atoms around the guest (x y z from it, Å)": "Ti 1.51 -1.11 1.04; Ti -1.51 1.11 -1.04; Si 0.25 -0.93 -2.02; Si -0.25 0.93 2.02; Ti -2.06 -0.87 1.79; Ti 2.06 0.87 -1.79; Ti 1.13 2.63 0.63; Ti -1.13 -2.63 -0.63; Si -3.07 -0.91 -0.77; Si 3.07 0.91 0.77; Si 0.28 2.75 -1.83; Si -0.28 -2.75 1.83"}, "the highest saddle for travel in all three dimensions, in r²SCAN": {"on a hop in which": "the guest moves 2.92 Å", "form": "The guest lies 1.4 Å from the nearest site, which is one of Ti. Site with no atom of its own within 0.7 Å: Ti (1.4 Å from the guest). An atom of Ti (2.2 Å from the guest) lies off the sites, or shares one.", "guest's nearest atoms' distances, Å": {"Si": [2.11, 2.29, 2.55], "Ti": [2.16, 2.22, 2.68]}, "guest's Bader charge, e": -1.67, "guest's Bader volume, Å³": 18.0, "quanta of the guest's vibrations across the path, meV": [47, 68], "relaxation volume, Å³": 22.5, "strain energy of the fixed cell, eV": 0.17, "atoms around the guest (x y z from it, Å)": "Si 1.71 -0.98 0.74; Ti -0.79 1.68 1.12; Ti 0.47 -0.93 -1.95; Si -2.12 -0.78 -0.38; Si -1.42 1.09 -1.82; Ti -0.46 -2.54 0.72; Ti 2.72 1.05 -0.47; Si 1.89 1.09 2.14; Si 1.35 2.93 0.69; Ti 0.46 -0.74 3.22; Ti 0.43 2.89 -1.72"}, "path": {"about": "These hops can be repeated without end, with any steps between forms that differ by under 0.35 Å, which are taken to have no barrier and aren't listed. Energies here are r²SCAN's with the quicker settings, which can be 0.1 eV or more off, over form A, which is the lowest. A form with no energy wasn't fully relaxed in DFT, and its shape may be a learned potential's.", "forms": {"A": {"energy, eV": 0.0, "form": "The guest lies 1.97 Å from the nearest site, which is one of Ti.", "guest's nearest atoms' distances, Å": {"Ti": [2.27, 2.27, 2.31, 2.31], "Si": [2.41, 2.41, 2.43, 2.43]}}}, "hops": [{"from": "A", "to": "A", "in which": "the guest moves 2.57 Å", "top, eV": 1.43}]}, "run_times": ["a perfect crystal, relaxed in r²SCAN in VASP, 4 runs (2 to 8 atoms): 74 to 1,187 s each on 32 vCPUs (AMD EPYC, Intel Xeon).", "a perfect crystal, relaxed in PBEsol in VASP, 3 runs (2 to 8 atoms): 35 to 664 s each on 32 vCPUs (AMD EPYC).", "a perfect crystal, relaxed in RPBE in VASP, 3 runs (2 to 8 atoms): 33 to 858 s each on 32 vCPUs (AMD EPYC, Intel Xeon).", "a perfect crystal, relaxed in r²SCAN+rVV10 in VASP, 3 runs (2 to 8 atoms): 77 to 810 s each on 32 vCPUs (AMD EPYC, Intel Xeon).", "a reference gas, relaxed in r²SCAN in VASP, with its vibrations, 3 runs (2 to 4 atoms): 186 to 377 s each on 16 vCPUs (AMD EPYC).", "a reference gas, relaxed in PBEsol in VASP, with its vibrations, 3 runs (2 to 4 atoms): 65 to 195 s each on 16 vCPUs (AMD EPYC, Intel Xeon).", "a reference gas, relaxed in RPBE in VASP, with its vibrations, 3 runs (2 to 4 atoms): 90 to 153 s each on 16 vCPUs (AMD EPYC).", "a reference gas, relaxed in r²SCAN+rVV10 in VASP, with its vibrations, 3 runs (2 to 4 atoms): 446 to 859 s each on 16 vCPUs (AMD EPYC).", "single points in r²SCAN and r²SCAN+rVV10 in VASP, with Bader charges by critic2, and r²SCAN's levels on the fine mesh, 5 runs (96 to 97 atoms): 2,287 to 6,779 s each on 32 vCPUs (AMD EPYC, Intel Xeon).", "a PBEsol single point in VASP, on the coarse mesh, 5 runs (96 to 97 atoms): 396 to 764 s each on 16 vCPUs (AMD EPYC, Intel Xeon).", "a RPBE single point in VASP, on the coarse mesh, 5 runs (96 to 97 atoms): 429 to 875 s each on 16 vCPUs (AMD EPYC, Intel Xeon).", "a search for forms and paths with the learned potential PET-MAD-S 1.6, which only proposes structures (97 atoms): 982 s on 8 vCPUs (AMD EPYC).", "a search for forms and paths with the learned potential PET-OMat-S 1.0, which only proposes structures (97 atoms): 491 s on 8 vCPUs (AMD EPYC).", "the choice of the next runs, with any further paths from the learned potential PET-MAD-S 1.6, 6 runs: 2 to 3 s each on 4 vCPUs (AMD EPYC).", "a r²SCAN single point in VASP, to screen a proposed structure, 48 runs (97 atoms): 334 to 860 s each on 16 vCPUs (AMD EPYC, Intel Xeon).", "a r²SCAN relaxation in VASP, with the guest's force constants, 2 runs (97 atoms): 1,211 to 2,067 s each on 32 vCPUs (AMD EPYC, Intel Xeon).", "a r²SCAN search for a saddle in VASP, with the guest's force constants and a descent to its ends, 2 runs (97 atoms): 2,522 to 5,088 s each on 32 vCPUs (AMD EPYC).", "PBEsol single points in VASP, with and without spin, 2 runs (97 atoms): 912 to 1,221 s each on 16 vCPUs (AMD EPYC, Intel Xeon)."]}